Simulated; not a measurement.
{"material": "Pna2₁ CdP₂(100) on P-43m Cu₃TaTe₄(100)", "family": "junctions of semiconductors and insulators", "design": {"substrate": "Cu3TaTe4", "film": "CdP2", "fit": 1}, "method": "One abrupt interface between two stoichiometric slabs in vacuum, at 0 K, with the film strained to the substrate. Indices are on the axes of each space group's standard setting. Each crystal was relaxed beforehand in r²SCAN+rVV10 in VASP. The learned potential PET-MAD ranked its faces and endings, and with D3 chose the arrangement, and but for magnetic metals and some other magnets set the film's thinning and inner displacements and each slab's far face, which DFT holds as they are. r²SCAN+rVV10 in our DFT code (PAW, 480 eV, dipole correction) relaxed up to 6 Å on each side of the interface, and the same atoms of each slab alone, for up to three pairs of endings. The values are those of the pair with the highest work of separation less the cost of its two cuts, which is the potential's less what the bare slabs gain in DFT. Band edges are those of the unstrained bulk crystals in HSE06, plus any spin–orbit shift from r²SCAN in VASP, lined up by the atoms' potentials in each slab's middle, and followed to the interface along any field there.", "check_against_measurements": {"summary": "The valence offsets were compared with published measurements on 103 pairs, whatever face was measured, and the conduction offsets on 40, many of them derived from measured gaps. They were 0.91 and 0.93 eV off (root mean square). Half of the valence offsets were within 0.38 eV, but 19 missed by over 1 eV, and the worst by 3.9 eV. Sorted afterwards, those with a face that is said to be made neutral by a partly filled plane, or with a warning of a field, did no better than predicting no change, and those with a gap of over 6 eV were about 1.2 eV off. The work and the dipole are unchecked. About a fifth of the library was added after this comparison: most of its magnets, ordered alloys and semimetals, every crystal of over 24 atoms, and those with Pr, Nd or a noble gas.", "properties": {"valence offset": {"bar": "missed, with a mean error in a change of 0.92 eV, against a bar of 0.35 and 1.76 for predicting no change", "least_change_taken_as_resolved": "0.95 eV"}, "conduction offset": {"bar": "missed, with a mean error in a change of 0.70 eV, against a bar of 0.35 and 1.42 for predicting no change", "least_change_taken_as_resolved": "0.95 eV"}}}, "warnings": ["Nothing tests how far the two crystals would react in time, or whether this interface could be grown. Other faces, endings or oxygen contents can give very different values."], "caution": "Some of these results are doubtful; see the notes after them.", "substrate": {"formula": "Cu3TaTe4", "space_group": "P-43m", "lattice_lengths_A": [5.907, 5.907, 5.907], "face": "(100)", "cells_in_the_ending": 2, "outer_planes_before_relaxing": "Cu, Te₄ at 1.4 Å, Cu₄Ta₂ at 3.0 Å", "on_the_relaxed_bare_face": "each element's outermost atom lies at a depth of 0.0 Å for Cu, 1.0 Å for Te and 2.6 Å for Ta", "hse06_gap_eV": 1.63, "r2scan_rvv10_gap_without_spin_orbit_coupling_eV": 1.26, "spin_orbit_coupling_included": true, "bare_ionisation_energy_eV": 4.78, "bare_electron_affinity_eV": 3.14}, "film": {"formula": "CdP2", "space_group": "Pna2_1", "lattice_lengths_A": [9.919, 5.402, 5.17], "face": "(100)", "cells_in_the_ending": 1, "outer_planes_before_relaxing": "Cd, P at 0.3 Å, P₂ at 1.5 Å, P at 2.7 Å", "on_the_relaxed_bare_face": "each element's outermost atom lies at a depth of 0.0 Å for P and 0.3 Å for Cd", "note": "The lattice lengths are the unstrained crystal's, and the bare levels the strained film's.", "hse06_gap_eV": 2.12, "r2scan_rvv10_gap_without_spin_orbit_coupling_eV": 1.6, "spin_orbit_coupling_included": true, "bare_ionisation_energy_eV": 5.03, "bare_electron_affinity_eV": 2.91}, "fit": "5 cells of CdP₂(100) on 4 of Cu₃TaTe₄(100), with [02-1] along [001], in 139.6 Å² and 248 atoms; the film is strained by +2.2% and −2.2% in the plane and +0.3% along its normal", "values": {"valence_offset_eV": 0.11, "conduction_offset_eV": 0.59, "work_of_separation_J_per_m2": 0.67, "shortest_distance_across_A": 2.21, "interface_dipole_eV": 0.36, "alignment": "between types I and II, as the two valence edges are nearly level"}, "standard_errors": {}, "definitions": {"valence_offset_eV": "The film's valence edge less the substrate's.", "conduction_offset_eV": "The film's conduction edge less the substrate's.", "work_of_separation_J_per_m2": "The energy to part the interface into two relaxed slabs, with the film still strained.", "shortest_distance_across_A": "The shortest distance between an atom of the substrate and one of the film.", "interface_dipole_eV": "How far joining raises the film's levels against the substrate's, from where a common vacuum level puts them."}, "search": ["the learned potential PET-MAD, with D3's dispersion, relaxed 32 placings, and has a work of separation of 0.78 J/m² for this one", "Cu₃TaTe₄(100) is made neutral by a partly filled outer plane, and ends, before relaxing and in 2 cells of its face, in Cu, Te₄ at 1.4 Å, Cu₄Ta₂ at 3.0 Å", "CdP₂ ends, before relaxing and in one cell of its face, in Cd, P at 0.3 Å, P₂ at 1.5 Å, P at 2.7 Å"], "other_endings": [], "bonding": "shortest distance across 2.21 Å (P–Cu, the film's atom first); contacts within 1.17 times their covalent radii and 0.7 Å of both atoms' shortest: P–Cu 1.4 per nm² at 2.21–2.25 Å, Cd–Te 2.1 per nm² at 2.99–3.18 Å", "structure": {"cell_A": [[0.0, 11.815, 0.0], [-11.815, 0.0, 0.0], [0.0, 0.0, 56.0]], "symbols": "Cu Te Te Te Te Cu Cu Ta Cu Cu Ta Te Te Te Te Cu Cu Te Te Te Te Cu Cu Ta Cu Cu Ta Te Te Te Te Cu Cu Te Te Te Te Cu Cu Ta Cu Cu Ta Te Te Te Te Cu Cu Te Te Te Te Cu Cu Ta Cu Cu Ta Te Te Te Te Cu Cu Te Te Te Te Cu Cu Ta Cu Cu Ta Te Te Te Te Cu Cu Te Te Te Te Cu Cu Ta Cu Cu Ta Te Te Te Te Cu Cu Te Te Te Te Cu Cu Ta Cu Cu Ta Te Te Te Te Cu Cu Te Te Te Te Cu Cu Ta Cu Cu Ta Te Te Te Te Cu Cd P P P P Cd Cd P P P P Cd Cd P P P P Cd Cd P P P P Cd Cd P P P P Cd Cd P P P P Cd Cd P P P P Cd Cd P P P P Cd Cd P P P P Cd Cd P P P P Cd Cd P P P P Cd Cd P P P P Cd Cd P P P P Cd Cd P P P P Cd Cd P P P P Cd Cd P P P P Cd Cd P P P P Cd Cd P P P P Cd Cd P P P P Cd Cd P P P P Cd", "substrate_atoms": 128, "positions_from_the_learned_potential_A": [[-2.96, 2.95, 6.91], [-1.37, 4.52, 7.99], [-4.54, 1.39, 7.99], [-7.37, 4.46, 7.94], [-10.35, 1.45, 7.94], [-11.8, 2.9, 9.5], [-2.96, 11.81, 9.51], [-2.96, 2.95, 9.54], [-5.93, 3.0, 9.51], [-8.87, 11.81, 9.49], [-8.86, 2.95, 9.48], [-4.49, 4.49, 11.05], [-1.43, 1.41, 11.04], [-10.4, 4.48, 11.04], [-7.33, 1.42, 11.03], [-2.95, 2.95, 12.45], [-8.86, 2.95, 12.45], [-1.42, 4.48, 13.88], [-4.48, 1.42, 13.88], [-7.33, 4.48, 13.88], [-10.39, 1.42, 13.88], [0.0, 2.95, 15.41], [-2.95, 0.0, 15.41], [-2.95, 2.95, 15.41], [-5.91, 2.95, 15.41], [-8.86, 0.0, 15.41], [-8.86, 2.95, 15.41], [-4.48, 4.48, 16.94], [-1.42, 1.42, 16.94], [-10.39, 4.48, 16.94], [-7.33, 1.42, 16.94], [-2.95, 2.95, 18.36], [-8.86, 2.95, 18.36], [-1.42, 4.48, 19.79], [-4.48, 1.42, 19.79], [-7.33, 4.48, 19.79], [-10.39, 1.42, 19.79], [0.0, 2.95, 21.32], [-2.95, 0.0, 21.32], [-2.95, 2.95, 21.32], [-5.91, 2.95, 21.32], [-8.86, 0.0, 21.32], [-8.86, 2.95, 21.32], [-4.48, 4.48, 22.85], [-1.42, 1.42, 22.85], [-10.39, 4.48, 22.85], [-7.33, 1.42, 22.85], [-2.95, 2.95, 24.27], [-8.86, 2.95, 24.27], [-1.48, 4.54, 25.61], [-4.47, 1.39, 25.72], [-7.26, 4.53, 25.64], [-10.33, 1.36, 25.6], [-0.02, 2.9, 26.95], [-2.94, 11.79, 27.3], [-2.88, 2.92, 27.19], [-5.84, 3.02, 27.21], [-8.85, 0.01, 27.22], [-8.89, 3.02, 27.09], [-4.32, 4.36, 28.86], [-1.27, 1.42, 28.64], [-10.56, 4.58, 28.4], [-7.37, 1.53, 28.73], [-9.23, 2.95, 29.81], [-2.96, 8.86, 6.91], [-1.37, 10.42, 7.99], [-4.54, 7.3, 7.99], [-7.37, 10.37, 7.94], [-10.35, 7.36, 7.94], [-11.8, 8.81, 9.5], [-2.96, 5.91, 9.51], [-2.96, 8.86, 9.54], [-5.93, 8.91, 9.51], [-8.87, 5.91, 9.49], [-8.86, 8.86, 9.48], [-4.49, 10.4, 11.05], [-1.43, 7.32, 11.04], [-10.4, 10.39, 11.04], [-7.33, 7.33, 11.03], [-2.95, 8.86, 12.45], [-8.86, 8.86, 12.45], [-1.42, 10.39, 13.88], [-4.48, 7.33, 13.88], [-7.33, 10.39, 13.88], [-10.39, 7.33, 13.88], [0.0, 8.86, 15.41], [-2.95, 5.91, 15.41], [-2.95, 8.86, 15.41], [-5.91, 8.86, 15.41], [-8.86, 5.91, 15.41], [-8.86, 8.86, 15.41], [-4.48, 10.39, 16.94], [-1.42, 7.33, 16.94], [-10.39, 10.39, 16.94], [-7.33, 7.33, 16.94], [-2.95, 8.86, 18.36], [-8.86, 8.86, 18.36], [-1.42, 10.39, 19.79], [-4.48, 7.33, 19.79], [-7.33, 10.39, 19.79], [-10.39, 7.33, 19.79], [0.0, 8.86, 21.32], [-2.95, 5.91, 21.32], [-2.95, 8.86, 21.32], [-5.91, 8.86, 21.32], [-8.86, 5.91, 21.32], [-8.86, 8.86, 21.32], [-4.48, 10.39, 22.85], [-1.42, 7.33, 22.85], [-10.39, 10.39, 22.85], [-7.33, 7.33, 22.85], [-2.95, 8.86, 24.27], [-8.86, 8.86, 24.27], [-1.45, 10.35, 25.76], [-4.55, 7.36, 25.73], [-7.32, 10.34, 25.76], [-10.43, 7.4, 25.7], [-0.04, 8.83, 27.33], [-3.01, 5.88, 27.2], [-2.99, 8.83, 27.29], [-5.9, 8.88, 27.36], [-8.81, 5.97, 27.11], [-8.9, 8.87, 27.27], [-4.47, 10.37, 28.92], [-1.51, 7.28, 28.79], [-10.39, 10.47, 28.79], [-7.43, 7.3, 28.92], [-8.26, 9.51, 30.0], [-10.33, 2.62, 48.82], [-11.08, 0.2, 49.09], [-9.5, 11.36, 47.75], [-8.07, 2.85, 47.69], [-8.38, 1.03, 46.55], [-5.96, 0.22, 46.18], [-9.48, 1.38, 44.31], [-0.11, 2.2, 43.95], [-9.34, 11.1, 42.8], [-8.26, 3.04, 42.75], [-7.48, 11.01, 41.6], [-6.67, 1.65, 41.24], [-10.21, 2.84, 39.34], [-11.02, 0.38, 38.98], [-9.44, 11.3, 37.82], [-8.15, 2.83, 37.78], [-8.38, 1.03, 36.63], [-5.94, 0.2, 36.26], [-9.59, 1.45, 34.44], [-0.18, 2.28, 33.94], [-9.31, 11.13, 32.98], [-8.23, 3.11, 33.02], [-7.57, 10.89, 31.65], [-6.79, 1.57, 31.58], [-7.97, 9.7, 48.82], [-8.72, 7.29, 49.09], [-7.14, 6.63, 47.75], [-5.71, 9.94, 47.69], [-6.01, 8.12, 46.55], [-3.59, 7.31, 46.18], [-7.12, 8.47, 44.31], [-9.56, 9.29, 43.95], [-6.98, 6.37, 42.8], [-5.89, 10.12, 42.75], [-5.12, 6.29, 41.6], [-4.31, 8.74, 41.24], [-7.85, 9.92, 39.34], [-8.66, 7.47, 38.98], [-7.07, 6.58, 37.82], [-5.79, 9.92, 37.78], [-6.02, 8.11, 36.63], [-3.58, 7.29, 36.26], [-7.13, 8.53, 34.43], [-9.55, 9.28, 34.07], [-6.84, 6.44, 32.97], [-5.91, 10.08, 32.81], [-5.13, 6.26, 31.61], [-4.25, 8.71, 31.31], [-5.61, 4.98, 48.82], [-6.36, 2.56, 49.09], [-4.78, 1.9, 47.75], [-3.35, 5.21, 47.69], [-3.65, 3.39, 46.55], [-1.23, 2.59, 46.18], [-4.76, 3.74, 44.31], [-7.2, 4.57, 43.95], [-4.61, 1.65, 42.8], [-3.53, 5.4, 42.75], [-2.76, 1.56, 41.6], [-1.94, 4.01, 41.24], [-5.48, 5.2, 39.34], [-6.3, 2.74, 38.98], [-4.71, 1.85, 37.82], [-3.43, 5.2, 37.78], [-3.66, 3.39, 36.63], [-1.22, 2.57, 36.26], [-4.67, 3.76, 34.34], [-7.09, 4.63, 34.12], [-4.6, 1.63, 32.89], [-3.52, 5.45, 32.78], [-2.89, 1.35, 31.53], [-2.2, 3.82, 31.27], [-3.24, 0.25, 48.82], [-3.99, 9.65, 49.09], [-2.41, 8.99, 47.75], [-0.98, 0.48, 47.69], [-1.29, 10.48, 46.55], [-10.68, 9.67, 46.18], [-2.39, 10.83, 44.31], [-4.83, 11.66, 43.95], [-2.25, 8.74, 42.8], [-1.17, 0.67, 42.75], [-0.39, 8.65, 41.6], [-11.4, 11.1, 41.24], [-3.12, 0.47, 39.34], [-3.93, 9.83, 38.98], [-2.35, 8.94, 37.82], [-1.07, 0.47, 37.78], [-1.29, 10.48, 36.63], [-10.67, 9.65, 36.26], [-2.43, 10.85, 34.38], [-4.89, 11.61, 34.02], [-2.19, 8.74, 32.89], [-1.26, 0.71, 32.8], [-0.41, 8.55, 31.61], [-11.47, 10.99, 31.61], [-0.88, 7.34, 48.82], [-1.63, 4.93, 49.09], [-0.05, 4.27, 47.75], [-10.43, 7.57, 47.69], [-10.74, 5.75, 46.55], [-8.32, 4.95, 46.18], [-0.03, 6.11, 44.31], [-2.47, 6.93, 43.95], [-11.7, 4.01, 42.8], [-10.62, 7.76, 42.75], [-9.84, 3.93, 41.6], [-9.03, 6.38, 41.24], [-0.76, 7.56, 39.34], [-1.57, 5.11, 38.98], [-11.8, 4.22, 37.82], [-10.52, 7.56, 37.78], [-10.75, 5.75, 36.63], [-8.31, 4.93, 36.26], [-0.0, 6.07, 34.32], [-2.43, 6.91, 34.03], [-11.73, 4.04, 32.68], [-10.61, 7.79, 32.82], [-9.7, 3.96, 31.72], [-8.91, 6.45, 31.45]], "relaxed_positions_A": [[-2.96, 2.95, 6.91], [-1.37, 4.52, 7.99], [-4.54, 1.39, 7.99], [-7.37, 4.46, 7.94], [-10.35, 1.45, 7.94], [-11.8, 2.9, 9.5], [-2.96, 11.81, 9.51], [-2.96, 2.95, 9.54], [-5.93, 3.0, 9.51], [-8.87, 11.81, 9.49], [-8.86, 2.95, 9.48], [-4.49, 4.49, 11.05], [-1.43, 1.41, 11.04], [-10.4, 4.48, 11.04], [-7.33, 1.42, 11.03], [-2.95, 2.95, 12.45], [-8.86, 2.95, 12.45], [-1.42, 4.48, 13.88], [-4.48, 1.42, 13.88], [-7.33, 4.48, 13.88], [-10.39, 1.42, 13.88], [0.0, 2.95, 15.41], [-2.95, 0.0, 15.41], [-2.95, 2.95, 15.41], [-5.91, 2.95, 15.41], [-8.86, 0.0, 15.41], [-8.86, 2.95, 15.41], [-4.48, 4.48, 16.94], [-1.42, 1.42, 16.94], [-10.39, 4.48, 16.94], [-7.33, 1.42, 16.94], [-2.95, 2.95, 18.36], [-8.86, 2.95, 18.36], [-1.42, 4.48, 19.79], [-4.48, 1.42, 19.79], [-7.33, 4.48, 19.79], [-10.39, 1.42, 19.79], [0.0, 2.95, 21.32], [-2.95, 0.0, 21.32], [-2.95, 2.95, 21.32], [-5.91, 2.95, 21.32], [-8.86, 0.0, 21.32], [-8.86, 2.95, 21.32], [-4.48, 4.48, 22.85], [-1.42, 1.42, 22.85], [-10.39, 4.48, 22.85], [-7.33, 1.42, 22.85], [-2.95, 2.95, 24.27], [-8.86, 2.95, 24.27], [-1.46, 4.53, 25.58], [-4.48, 1.38, 25.7], [-7.29, 4.53, 25.63], [-10.35, 1.36, 25.59], [-0.03, 2.9, 26.97], [-2.93, 11.8, 27.28], [-2.89, 2.92, 27.16], [-5.86, 3.01, 27.18], [-8.87, 0.01, 27.21], [-8.89, 3.0, 27.09], [-4.36, 4.37, 28.78], [-1.31, 1.45, 28.65], [-10.54, 4.56, 28.44], [-7.37, 1.52, 28.71], [-9.19, 2.94, 29.83], [-2.96, 8.86, 6.91], [-1.37, 10.42, 7.99], [-4.54, 7.3, 7.99], [-7.37, 10.37, 7.94], [-10.35, 7.36, 7.94], [-11.8, 8.81, 9.5], [-2.96, 5.91, 9.51], [-2.96, 8.86, 9.54], [-5.93, 8.91, 9.51], [-8.87, 5.91, 9.49], [-8.86, 8.86, 9.48], [-4.49, 10.4, 11.05], [-1.43, 7.32, 11.04], [-10.4, 10.39, 11.04], [-7.33, 7.33, 11.03], [-2.95, 8.86, 12.45], [-8.86, 8.86, 12.45], [-1.42, 10.39, 13.88], [-4.48, 7.33, 13.88], [-7.33, 10.39, 13.88], [-10.39, 7.33, 13.88], [0.0, 8.86, 15.41], [-2.95, 5.91, 15.41], [-2.95, 8.86, 15.41], [-5.91, 8.86, 15.41], [-8.86, 5.91, 15.41], [-8.86, 8.86, 15.41], [-4.48, 10.39, 16.94], [-1.42, 7.33, 16.94], [-10.39, 10.39, 16.94], [-7.33, 7.33, 16.94], [-2.95, 8.86, 18.36], [-8.86, 8.86, 18.36], [-1.42, 10.39, 19.79], [-4.48, 7.33, 19.79], [-7.33, 10.39, 19.79], [-10.39, 7.33, 19.79], [0.0, 8.86, 21.32], [-2.95, 5.91, 21.32], [-2.95, 8.86, 21.32], [-5.91, 8.86, 21.32], [-8.86, 5.91, 21.32], [-8.86, 8.86, 21.32], [-4.48, 10.39, 22.85], [-1.42, 7.33, 22.85], [-10.39, 10.39, 22.85], [-7.33, 7.33, 22.85], [-2.95, 8.86, 24.27], [-8.86, 8.86, 24.27], [-1.43, 10.35, 25.75], [-4.54, 7.36, 25.7], [-7.32, 10.36, 25.74], [-10.4, 7.38, 25.7], [-0.03, 8.82, 27.3], [-3.0, 5.88, 27.16], [-2.98, 8.82, 27.28], [-5.9, 8.89, 27.33], [-8.81, 5.96, 27.15], [-8.88, 8.87, 27.27], [-4.44, 10.36, 28.9], [-1.5, 7.26, 28.75], [-10.38, 10.44, 28.79], [-7.37, 7.34, 28.88], [-8.26, 9.5, 30.0], [-10.35, 2.64, 48.92], [-11.1, 0.23, 49.18], [-9.52, 11.38, 47.85], [-8.09, 2.87, 47.79], [-8.4, 1.05, 46.65], [-5.98, 0.25, 46.28], [-9.5, 1.41, 44.41], [-0.13, 2.23, 44.05], [-9.36, 11.13, 42.9], [-8.28, 3.06, 42.85], [-7.5, 11.04, 41.7], [-6.69, 1.68, 41.34], [-10.23, 2.86, 39.43], [-11.04, 0.41, 39.08], [-9.46, 11.33, 37.92], [-8.18, 2.86, 37.88], [-8.4, 1.05, 36.72], [-5.96, 0.23, 36.36], [-9.57, 1.45, 34.52], [-0.17, 2.28, 34.05], [-9.3, 11.14, 33.01], [-8.19, 3.09, 33.1], [-7.57, 10.86, 31.66], [-6.79, 1.54, 31.64], [-7.99, 9.73, 48.92], [-8.74, 7.32, 49.18], [-7.16, 6.66, 47.85], [-5.73, 9.96, 47.79], [-6.03, 8.14, 46.65], [-3.61, 7.34, 46.28], [-7.14, 8.5, 44.41], [-9.58, 9.32, 44.05], [-7.0, 6.4, 42.9], [-5.91, 10.15, 42.85], [-5.14, 6.32, 41.7], [-4.33, 8.77, 41.34], [-7.87, 9.95, 39.43], [-8.68, 7.5, 39.08], [-7.09, 6.61, 37.92], [-5.81, 9.95, 37.88], [-6.04, 8.14, 36.72], [-3.6, 7.32, 36.36], [-7.13, 8.54, 34.49], [-9.56, 9.31, 34.15], [-6.83, 6.45, 33.01], [-5.91, 10.09, 32.87], [-5.13, 6.21, 31.62], [-4.28, 8.67, 31.42], [-5.63, 5.01, 48.92], [-6.38, 2.59, 49.18], [-4.8, 1.93, 47.85], [-3.37, 5.24, 47.79], [-3.67, 3.42, 46.65], [-1.25, 2.61, 46.28], [-4.78, 3.77, 44.41], [-7.22, 4.59, 44.05], [-4.63, 1.68, 42.9], [-3.55, 5.43, 42.85], [-2.78, 1.59, 41.7], [-1.97, 4.04, 41.34], [-5.51, 5.23, 39.43], [-6.32, 2.77, 39.08], [-4.73, 1.88, 37.92], [-3.45, 5.22, 37.88], [-3.68, 3.42, 36.72], [-1.24, 2.59, 36.36], [-4.68, 3.78, 34.42], [-7.1, 4.65, 34.2], [-4.6, 1.65, 32.93], [-3.52, 5.46, 32.86], [-2.87, 1.36, 31.58], [-2.13, 3.81, 31.5], [-3.27, 0.28, 48.92], [-4.01, 9.68, 49.18], [-2.44, 9.02, 47.85], [-1.0, 0.51, 47.79], [-1.31, 10.51, 46.65], [-10.7, 9.7, 46.28], [-2.42, 10.86, 44.41], [-4.85, 11.68, 44.05], [-2.27, 8.76, 42.9], [-1.19, 0.7, 42.85], [-0.41, 8.68, 41.7], [-11.42, 11.13, 41.34], [-3.14, 0.5, 39.43], [-3.95, 9.86, 39.08], [-2.37, 8.97, 37.92], [-1.09, 0.5, 37.88], [-1.32, 10.5, 36.72], [-10.69, 9.68, 36.36], [-2.46, 10.87, 34.47], [-4.92, 11.64, 34.09], [-2.19, 8.77, 32.95], [-1.26, 0.73, 32.89], [-0.42, 8.53, 31.65], [-11.51, 10.97, 31.71], [-0.9, 7.37, 48.92], [-1.65, 4.95, 49.18], [-0.07, 4.29, 47.85], [-10.46, 7.6, 47.79], [-10.76, 5.78, 46.65], [-8.34, 4.98, 46.28], [-0.05, 6.13, 44.41], [-2.49, 6.96, 44.05], [-11.72, 4.04, 42.9], [-10.64, 7.79, 42.85], [-9.87, 3.95, 41.7], [-9.05, 6.4, 41.34], [-0.78, 7.59, 39.43], [-1.59, 5.14, 39.08], [-11.82, 4.24, 37.92], [-10.54, 7.59, 37.88], [-10.77, 5.78, 36.72], [-8.33, 4.96, 36.36], [-0.02, 6.11, 34.42], [-2.46, 6.95, 34.11], [-11.67, 4.04, 32.81], [-10.62, 7.83, 32.9], [-9.69, 3.88, 31.77], [-8.97, 6.39, 31.64]], "largest_force_eV_per_A": 0.016}, "notes_on_the_results": {"warnings": ["Cu₃TaTe₄'s bare levels, and so the dipole, are those of its partly filled plane, and may be far from a real surface's. So may the line-up, where the crystals hardly bond."]}, "run_times": ["structure search with the learned potential PET-MAD and D3 (248 atoms): 424 s on 16 vCPUs (AMD EPYC).", "r²SCAN+rVV10 potentials and edges of a bulk crystal in our DFT code, 2 runs (8 to 12 atoms): 7 to 8 s each on 16 vCPUs (AMD EPYC).", "HSE06 band edges of a bulk crystal in our DFT code, 2 runs (8 to 12 atoms): 13 to 18 s each on 16 vCPUs (AMD EPYC).", "r²SCAN+rVV10 relaxation of a slab in our DFT code, 3 runs (120 to 248 atoms): 68 to 1,286 s each on 16 vCPUs (AMD EPYC).", "r²SCAN+rVV10 single point of a slab in our DFT code, 3 runs (120 to 248 atoms): 138 to 415 s each on 16 vCPUs (AMD EPYC, Intel Xeon)."]}